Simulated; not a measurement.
{"material": "amorphous Si₅₅Ta₄₅ oxynitride with 8% N", "family": "silicate, aluminate and oxynitride glasses", "design": {"Al": 0, "Mg": 0, "Sr": 0, "La": 0, "Y": 0, "Sc": 0, "Ta": 45, "Ti": 0, "nitrogen": 8}, "nominal_atomic_percent": {"Si": 17.52, "Ta": 14.33, "O": 62.7, "N": 5.45}, "method": "One small cell of this glass, which a learned potential quenched from the melt. r²SCAN in the DFT code relaxed the atoms without spin, in a cell whose volume the potential had set, and HSE06 was run on the result. A gap lies between a cell's highest filled and lowest empty levels at Γ, so tail and defect states count. The formation energy is from the elements' crystals and O₂ and N₂ molecules, with no correction. The quench is many orders of magnitude faster than any real melt's, and the glass has no hydrogen or pores, so a deposited film may be denser or lighter. This composition may crystallise, unmix or lose nitrogen when it is really melted.", "check_against_measurements": "None of these values has been checked against measurements.", "atoms_in_the_cell": {"N": 4, "O": 52, "Si": 14, "Ta": 12}, "shows_crystalline_order": false, "formation_energy_ev_per_atom": -2.761, "r2scan_gap_ev": 3.184, "hse06_gap_ev": 4.112, "relaxation": {"converged": true, "steps": 9, "energy_change_ev": -0.308, "largest_force_left_ev_per_angstrom": 0.052}, "structure_from_the_learned_potential": {"cubic_cell_side_angstrom": 10.833, "positions_angstrom": {"N": [[10.056, 1.355, 7.881], [10.403, 3.242, 9.944], [8.778, 5.219, 10.644], [9.36, 8.326, 3.824]], "O": [[5.597, 2.708, 4.31], [8.351, 2.244, 6.137], [10.584, 4.778, 3.361], [4.733, 0.554, 8.427], [0.282, 5.874, 8.886], [4.29, 3.401, 7.559], [2.849, 8.852, 6.849], [7.616, 10.816, 8.244], [6.667, 4.2, 6.755], [8.835, 3.408, 2.027], [5.206, 4.912, 2.555], [7.304, 0.251, 3.705], [7.047, 9.081, 6.176], [0.086, 1.872, 5.246], [10.696, 6.439, 1.108], [1.803, 1.844, 8.858], [8.237, 7.771, 1.137], [2.533, 5.085, 3.555], [6.591, 3.439, 0.373], [4.515, 4.913, 5.418], [1.875, 6.416, 6.983], [9.199, 4.689, 6.988], [0.644, 9.06, 5.392], [0.892, 8.757, 10.664], [2.103, 0.382, 5.941], [6.955, 8.37, 3.407], [4.965, 5.94, 7.856], [0.596, 8.507, 8.168], [4.497, 5.507, 10.583], [5.387, 8.643, 8.331], [5.316, 0.164, 5.867], [4.557, 8.328, 0.022], [0.759, 3.619, 7.394], [2.887, 7.568, 9.198], [2.665, 9.812, 1.555], [9.229, 10.69, 5.605], [2.73, 2.667, 4.756], [1.413, 4.496, 0.877], [0.986, 7.309, 3.528], [9.381, 7.694, 9.653], [10.418, 6.628, 5.687], [4.349, 0.367, 2.944], [3.776, 2.994, 2.083], [1.697, 0.717, 3.372], [9.821, 10.207, 9.62], [2.555, 6.906, 1.474], [8.35, 1.566, 10.124], [2.978, 9.422, 4.221], [8.263, 4.151, 4.558], [6.865, 6.912, 9.884], [4.137, 2.709, 10.337], [8.243, 5.944, 2.84]], "Si": [[8.098, 3.854, 6.125], [1.622, 1.503, 4.825], [0.309, 2.512, 8.561], [2.874, 10.485, 2.988], [8.961, 0.578, 8.98], [8.324, 6.892, 10.594], [10.776, 7.815, 4.623], [2.142, 9.617, 5.606], [10.569, 8.785, 9.534], [9.69, 1.31, 6.188], [8.201, 7.548, 2.741], [2.042, 7.808, 7.813], [5.118, 4.66, 6.875], [8.992, 4.563, 3.201]], "Ta": [[3.683, 2.069, 8.72], [6.03, 10.14, 7.518], [10.824, 5.089, 10.554], [8.015, 9.528, 4.655], [5.625, 0.899, 4.192], [5.056, 7.017, 9.451], [3.986, 3.928, 3.827], [0.189, 5.408, 7.066], [1.177, 5.755, 2.432], [2.699, 8.319, 0.375], [8.507, 3.304, 0.166], [4.871, 4.043, 0.893]]}}, "structure_relaxed_by_dft": {"cubic_cell_side_angstrom": 10.833, "positions_angstrom": {"N": [[10.063, 1.371, 7.884], [10.416, 3.221, 9.979], [8.761, 5.188, 10.641], [9.338, 8.304, 3.853]], "O": [[5.594, 2.73, 4.241], [8.351, 2.224, 6.116], [10.592, 4.786, 3.324], [4.718, 0.504, 8.484], [0.238, 5.901, 8.836], [4.3, 3.36, 7.551], [2.841, 8.88, 6.873], [7.611, 0.002, 8.233], [6.681, 4.171, 6.759], [8.863, 3.391, 2.032], [5.162, 4.978, 2.539], [7.268, 0.264, 3.742], [7.025, 9.116, 6.177], [0.096, 1.899, 5.253], [10.595, 6.363, 1.082], [1.818, 1.827, 8.885], [8.223, 7.792, 1.152], [2.501, 5.079, 3.501], [6.601, 3.438, 0.46], [4.51, 4.886, 5.434], [1.874, 6.423, 7.0], [9.249, 4.633, 6.948], [0.652, 9.016, 5.407], [0.868, 8.716, 10.669], [2.085, 0.385, 5.942], [6.959, 8.399, 3.404], [5.0, 5.899, 7.89], [0.586, 8.496, 8.166], [4.488, 5.505, 10.585], [5.452, 8.64, 8.339], [5.276, 0.271, 5.941], [4.569, 8.28, 0.038], [0.82, 3.613, 7.422], [2.901, 7.59, 9.199], [2.68, 9.843, 1.562], [9.241, 10.692, 5.617], [2.738, 2.668, 4.732], [1.49, 4.582, 0.789], [0.955, 7.361, 3.424], [9.369, 7.684, 9.668], [10.478, 6.565, 5.619], [4.328, 0.377, 3.015], [3.795, 2.992, 2.074], [1.67, 0.696, 3.388], [9.812, 10.203, 9.603], [2.52, 6.93, 1.389], [8.352, 1.567, 10.124], [2.969, 9.417, 4.235], [8.264, 4.148, 4.543], [6.871, 6.879, 9.933], [4.173, 2.707, 10.313], [8.218, 5.938, 2.831]], "Si": [[8.114, 3.835, 6.107], [1.628, 1.508, 4.821], [0.332, 2.507, 8.587], [2.862, 10.487, 3.01], [8.961, 0.59, 8.985], [8.346, 6.879, 10.643], [10.784, 7.798, 4.593], [2.135, 9.617, 5.617], [10.559, 8.775, 9.53], [9.704, 1.311, 6.183], [8.193, 7.548, 2.757], [2.044, 7.813, 7.82], [5.132, 4.64, 6.888], [8.994, 4.573, 3.192]], "Ta": [[3.698, 2.051, 8.726], [6.019, 10.154, 7.529], [0.034, 5.069, 10.508], [7.993, 9.546, 4.651], [5.601, 0.935, 4.24], [5.066, 7.01, 9.492], [3.972, 3.987, 3.798], [0.214, 5.383, 7.042], [1.134, 5.78, 2.376], [2.691, 8.372, 0.365], [8.502, 3.308, 0.178], [4.873, 4.051, 0.914]]}}, "run_times": ["a learned potential's quench at 7 K/ps in LAMMPS, 4 melts to a run, 4 runs (399 to 402 atoms): 2,435 to 2,527 s each on 4 vCPUs (Intel Xeon).", "a learned potential's quench of 6 small cells in LAMMPS (82 atoms): 142 s on 4 vCPUs (Intel Xeon).", "r²SCAN relaxation, 6 runs (78 to 82 atoms): 58 to 104 s each on 16 vCPUs (Intel Xeon).", "r²SCAN single point, 6 runs (78 to 82 atoms): 7 to 13 s each on 16 vCPUs (Intel Xeon).", "HSE06 single point, 6 runs (78 to 82 atoms): 18 to 41 s each on 16 vCPUs (Intel Xeon)."]}